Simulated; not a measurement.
{"title": "Ordered monolayers of R–PO(OH)₂ (R = dodecyl) on bare monoclinic ZrO₂(-111)", "method": "Plane-wave PAW DFT in VASP 6.6.1, at 0 K with no vibrations. rev-vdW-DF2 relaxed the structures, and r²SCAN+rVV10, optB88-vdW and BEEF-vdW are single points on those. The three vdW-DFs use VASP's recommended PAW datasets at 500 eV, and r²SCAN+rVV10 harder ones at 600 eV. The single points have real-space projectors, a dipole correction and on a metal a finer mesh of k-points than the relaxations. Smearing is Gaussian, of 0.15 eV on a metal and otherwise 0.03, and energies are extrapolated to none. At each density, rigid molecules with extended chains were packed from random starts, the learned potential PET-MAD-S with D3 relaxed and varied the best of those, and DFT relaxed the lowest few. The free molecule is the lowest of up to four conformers, with its chain extended. A second search on the potential began from the lowest arrangements of the heads and their protons that it had found with ethyl tails.", "known_errors": "This kind of calculation missed our marks against measured monolayers, each of which was compared at its measured density, or else at the one with the lowest energy per molecule. For 33 layers the change of work function was off by 0.5 to 0.6 eV (69 to 87%, by the functional), mostly too negative, which is about as poor as guessing one value. Only 8 of those were measured from a clean face, and there rev-vdW-DF2 was off by 0.4 eV (56%). The tilts of 22 were off by 23° (109%), mostly too large. The thicknesses of 13 were off by 18%, and the densities of 18 by 19%, both mostly too small. The energies are unchecked. A second, harder search of 55 random layers found a packing over 0.1 eV lower for 3 of them, by up to 0.3 eV (16%). It moved their changes of work function, which depend strongly on the packing, by about 0.14 eV (12%) on average, and by up to 1.6 eV. Finer k-points moved 16 layers' energies by at most 0.02 eV (0.3% on average). The layer is a perfect crystal with at most three molecules in its cell, on a flat face. So small a cell can space the heads unevenly, which overstates a layer's crowding. A real layer has disordered chains, domains and pinholes, and may rebuild the face, as thiolates do on Cu, Ag and Au by binding adatoms. The search started from the stated form of the head, with acidic protons free to move, so another form may be lower. No barrier to forming the layer, or to its falling apart, was calculated. The energies leave out the entropy that a gas loses on binding, and any solvent, so they don't by themselves say which density forms. ", "face": {"name": "bare monoclinic ZrO₂(-111)", "made": "The slab was cut from the bulk crystal, with 3 trilayers, of which the lowest is held. Its back is bare and relaxed. It keeps the lattice constants of r²SCAN+rVV10, and was relaxed again in each layer's own cell."}, "molecule": {"formula": "C₁₂H₂₇O₃P", "smiles": "OP(=O)(O)CCCCCCCCCCCC", "R": "dodecyl"}, "equation": "R–PO(OH)₂ → RPO₃H* + H*", "notation": "* marks what is on the face, and a negative energy is downhill from the clean face and the gas. The H* is on one of the face's anions. A tilt is from the face's normal, and the thickness runs from the clean face's highest atom to each molecule's highest, both other than H, and is averaged over the cell's molecules. The change of work function is that of the vacuum level over the face, against that under the slab. It leaves out band bending.", "layers": [{"molecules_per_nm²": 4.51, "area_per_molecule_Å²": 22.2, "molecules_in_the_cell": 2, "k_points": "3×3", "energy_of_the_equation_per_molecule_eV": {"rev-vdW-DF2": -3.39, "r²SCAN+rVV10": -3.68, "optB88-vdW": -3.93, "BEEF-vdW": -2.51}, "energy_per_area_in_rev-vdW-DF2_eV_per_nm²": -15.3, "change_of_work_function_eV": {"rev-vdW-DF2": -1.06, "r²SCAN+rVV10": -1.0, "optB88-vdW": -1.05, "BEEF-vdW": -0.95}, "tilt_of_each_tail_degrees": [35, 39], "thickness_Å": 14.8, "gauche_bonds_within_the_cell's_tails": 0, "each_molecule's_bonds_to_the_face_Å": ["O–Zr 2.18, O–Zr 2.20", "O–Zr 2.17"], "packings_relaxed_with_the_potential": 480, "DFT's_other_packings_above_it_eV_per_molecule": [0.0], "doubts": ["Some of these results are doubtful; see the notes after them."], "notes_on_the_results": {"doubts": ["A proton has passed between the cell's heads, which hold 0 and 2 acidic H, so the equation gives only their average form."]}}, {"molecules_per_nm²": 2.25, "area_per_molecule_Å²": 44.3, "molecules_in_the_cell": 1, "k_points": "3×3", "energy_of_the_equation_per_molecule_eV": {"rev-vdW-DF2": -4.15, "r²SCAN+rVV10": -4.57, "optB88-vdW": -4.63, "BEEF-vdW": -3.47}, "energy_per_area_in_rev-vdW-DF2_eV_per_nm²": -9.4, "change_of_work_function_eV": {"rev-vdW-DF2": -1.05, "r²SCAN+rVV10": -0.99, "optB88-vdW": -1.04, "BEEF-vdW": -0.94}, "tilt_of_each_tail_degrees": [67], "thickness_Å": 8.3, "gauche_bonds_within_the_cell's_tails": 0, "each_molecule's_bonds_to_the_face_Å": ["O–Zr 2.12, O–Zr 2.14, O–Zr 2.33"], "packings_relaxed_with_the_potential": 236, "DFT's_other_packings_above_it_eV_per_molecule": [0.01, 0.05], "notes_on_the_results": {"doubts": ["Protons moved as it relaxed. In each cell the molecules have given 2 to the face, where by the equation they give 1. The values are of the relaxed structure."]}}], "between_the_densities": {"molecules_per_nm²_with_the_lowest_energy_per_molecule": {"rev-vdW-DF2": 2.25, "r²SCAN+rVV10": 2.25, "optB88-vdW": 2.25, "BEEF-vdW": 2.25}, "one_density_is_within_0.05_eV_of_the_lowest_in_every_method": true, "energy_of_each_added_molecule_eV": {"from 2.25 to 4.51 per nm²": {"rev-vdW-DF2": -2.6, "r²SCAN+rVV10": -2.8, "optB88-vdW": -3.2, "BEEF-vdW": -1.6}}, "note": "An added molecule's energy is a small difference between two layers, which magnifies their errors several times."}, "structure_of_one_layer": {"molecules_per_nm²": 4.51, "cell_Å": [[6.32, 3.705, 0.0], [-5.65, 3.705, 0.0], [0.0, 0.0, 48.0]], "atoms_Å": ["O -3.97 3.23 1.00 held", "O 5.03 4.15 1.45 held", "O -1.21 4.24 1.54 held", "Zr -2.44 2.35 1.90 held", "O 2.58 4.36 1.93 held", "Zr 3.83 2.60 2.15 held", "Zr 0.66 3.83 2.43 held", "O 1.80 2.03 2.14 held", "Zr 0.59 0.35 2.43 held", "O 0.23 5.85 2.95 held", "O -0.56 2.26 3.15 held", "O -3.38 3.10 3.50 held", "O 3.76 2.95 4.15", "O 1.04 3.91 4.53", "O 0.24 0.29 4.75", "Zr -0.12 5.78 5.09", "O -1.40 4.16 5.26", "Zr -0.27 2.30 5.30", "Zr -3.36 3.54 5.51", "O -2.23 1.72 5.56", "Zr 2.82 3.85 5.79", "O 1.80 1.87 6.05", "O 1.66 5.68 6.34", "O 4.54 2.96 6.68", "O -0.28 2.65 7.36", "O -3.04 3.66 7.73", "O 2.43 3.70 7.93", "Zr 1.43 1.74 8.17", "O 0.20 0.13 8.55", "Zr 1.98 5.71 8.56", "Zr 4.53 3.33 8.75", "O -0.01 5.11 8.68", "Zr -1.25 3.50 9.01", "O -2.31 1.60 9.17", "O -2.49 5.42 9.51", "O 0.50 2.60 9.85", "O -4.55 2.23 10.73", "P -5.59 3.08 11.56", "O -5.02 4.51 11.75", "O -6.97 3.09 10.87", "C -5.71 2.35 13.22", "C -6.52 3.24 14.17", "C -6.49 2.89 15.67", "C -7.21 4.00 16.44", "C -7.24 3.91 17.97", "C -7.96 5.13 18.57", "C -8.04 5.19 20.09", "C -8.76 6.44 20.59", "C -8.86 6.58 22.11", "C -9.60 7.84 22.54", "C -9.72 8.01 24.06", "C -10.47 9.28 24.47", "H -3.32 1.78 11.71", "H -6.10 1.32 13.13", "H -4.67 2.25 13.58", "H -7.57 3.31 13.83", "H -6.14 4.27 14.10", "H -5.44 2.80 16.02", "H -6.96 1.90 15.87", "H -8.26 4.07 16.07", "H -6.75 4.96 16.16", "H -6.21 3.86 18.37", "H -7.74 2.98 18.30", "H -8.99 5.17 18.15", "H -7.46 6.05 18.20", "H -7.01 5.16 20.52", "H -8.54 4.28 20.48", "H -9.79 6.46 20.16", "H -8.26 7.34 20.18", "H -7.85 6.57 22.55", "H -9.37 5.69 22.53", "H -10.62 7.84 22.10", "H -9.09 8.73 22.12", "H -10.22 7.12 24.49", "H -8.70 8.01 24.51", "H -10.54 9.38 25.56", "H -11.49 9.28 24.07", "H -9.96 10.18 24.08", "O -1.65 3.67 11.14", "P -1.74 3.03 12.52", "O -2.62 1.72 12.45", "O -0.37 2.62 13.14", "C -2.48 4.21 13.62", "C -2.66 3.86 15.10", "C -3.46 4.99 15.75", "C -3.57 4.95 17.27", "C -4.32 6.18 17.77", "C -4.44 6.31 19.29", "C -5.18 7.58 19.70", "C -5.31 7.78 21.20", "C -6.06 9.06 21.57", "C -6.21 9.28 23.07", "C -6.96 10.57 23.42", "C -7.11 10.81 24.92", "H 0.08 1.82 12.60", "H -1.89 5.14 13.52", "H -3.46 4.44 13.15", "H -1.68 3.73 15.58", "H -3.19 2.89 15.21", "H -4.47 5.02 15.31", "H -2.99 5.95 15.47", "H -2.56 4.91 17.72", "H -4.09 4.02 17.60", "H -5.33 6.20 17.33", "H -3.81 7.08 17.38", "H -3.43 6.30 19.74", "H -4.96 5.42 19.70", "H -6.19 7.58 19.24", "H -4.66 8.45 19.26", "H -4.31 7.79 21.66", "H -5.83 6.91 21.65", "H -7.07 9.04 21.10", "H -5.54 9.93 21.12", "H -5.21 9.30 23.54", "H -6.73 8.42 23.53", "H -6.44 11.43 22.95", "H -7.96 10.54 22.94", "H -7.66 11.75 25.12", "H -6.13 10.88 25.41", "H -7.67 9.99 25.40", "H -2.49 5.43 10.49", "H 0.49 1.94 10.61"]}, "run_times": ["rev-vdW-DF2 relaxation of a molecule in VASP, with the learned potential PET-MAD-S choosing the steps, 4 runs (43 atoms): 391 to 605 s each on 32 vCPUs (AMD EPYC, Intel Xeon).", "single points of a molecule in VASP, in rev-vdW-DF2, optB88-vdW, BEEF-vdW (43 atoms): 412 s on 32 vCPUs (AMD EPYC).", "single points of a molecule in VASP, in r²SCAN+rVV10 (43 atoms): 683 s on 32 vCPUs (AMD EPYC).", "search over packings with the learned potential PET-MAD-S and D3, 10 runs (62 to 122 atoms): 543 to 1,665 s each on 32 vCPUs (AMD EPYC, Intel Xeon).", "rev-vdW-DF2 relaxation in VASP, with the learned potential PET-MAD-S choosing the steps, 5 runs (79 to 122 atoms): 671 to 1,593 s each on 32 vCPUs (AMD EPYC, Intel Xeon).", "rev-vdW-DF2 relaxation in VASP, with the learned potential PET-MAD-S choosing the steps, 3 runs (36 atoms): 852 to 1,250 s each on 16 vCPUs (AMD EPYC, Intel Xeon).", "single points in VASP, in rev-vdW-DF2, optB88-vdW, BEEF-vdW, 2 runs (79 to 122 atoms): 771 to 788 s each on 32 vCPUs (AMD EPYC).", "single points in VASP, in r²SCAN+rVV10, 3 runs (36 to 122 atoms): 1,068 to 1,675 s each on 32 vCPUs (AMD EPYC).", "single points in VASP, in rev-vdW-DF2, with spin, 2 runs (79 to 122 atoms): 599 to 855 s each on 32 vCPUs (AMD EPYC, Intel Xeon).", "single points in VASP, in rev-vdW-DF2, optB88-vdW, BEEF-vdW (36 atoms): 792 s on 16 vCPUs (AMD EPYC).", "search over packings with the learned potential PET-MAD-S and D3, 10 runs (49 to 79 atoms): 247 to 476 s each on 16 vCPUs (AMD EPYC, Intel Xeon)."]}